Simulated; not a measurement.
{"material": "I4/m Ga₂Te₅(101) on Pm-3m SrTiO₃(110)", "family": "junctions of semiconductors and insulators", "design": {"substrate": "SrTiO3", "film": "Ga2Te5", "fit": 1}, "method": "One abrupt interface between two stoichiometric slabs in vacuum, at 0 K, with the film strained to the substrate. Indices are on the axes of each space group's standard setting. Each crystal was relaxed beforehand in r²SCAN+rVV10 in VASP. The learned potential PET-MAD ranked its faces and endings, and with D3 chose the arrangement, and but for magnetic metals and some other magnets set the film's thinning and inner displacements and each slab's far face, which DFT holds as they are. r²SCAN+rVV10 in our DFT code (PAW, 480 eV, dipole correction) relaxed up to 6 Å on each side of the interface, and the same atoms of each slab alone, for up to three pairs of endings. The values are those of the pair with the highest work of separation less the cost of its two cuts, which is the potential's less what the bare slabs gain in DFT. Band edges are those of the unstrained bulk crystals in HSE06, plus any spin–orbit shift from r²SCAN in VASP, lined up by the atoms' potentials in each slab's middle, and followed to the interface along any field there.", "check_against_measurements": {"summary": "The valence offsets were compared with published measurements on 103 pairs, whatever face was measured, and the conduction offsets on 40, many of them derived from measured gaps. They were 0.91 and 0.93 eV off (root mean square). Half of the valence offsets were within 0.38 eV, but 19 missed by over 1 eV, and the worst by 3.9 eV. Sorted afterwards, those with a face that is said to be made neutral by a partly filled plane, or with a warning of a field, did no better than predicting no change, and those with a gap of over 6 eV were about 1.2 eV off. The work and the dipole are unchecked. About a fifth of the library was added after this comparison: most of its magnets, ordered alloys and semimetals, every crystal of over 24 atoms, and those with Pr, Nd or a noble gas.", "properties": {"valence offset": {"bar": "missed, with a mean error in a change of 0.92 eV, against a bar of 0.35 and 1.76 for predicting no change", "least_change_taken_as_resolved": "0.95 eV"}, "conduction offset": {"bar": "missed, with a mean error in a change of 0.70 eV, against a bar of 0.35 and 1.42 for predicting no change", "least_change_taken_as_resolved": "0.95 eV"}}}, "warnings": ["Nothing tests how far the two crystals would react in time, or whether this interface could be grown. Other faces, endings or oxygen contents can give very different values."], "caution": "Some of these results are doubtful; see the notes after them.", "substrate": {"formula": "SrTiO3", "space_group": "Pm-3m", "lattice_lengths_A": [3.902, 3.902, 3.902], "face": "(110)", "cells_in_the_ending": 1, "outer_planes_before_relaxing": "O, SrTiO at 1.4 Å, O₂ at 2.8 Å (the cut goes through a plane of O₂, and leaves it partly filled, with O)", "on_the_relaxed_bare_face": "each element's outermost atom lies at a depth of 0.0 Å for O, 1.0 Å for Ti and 1.0 Å for Sr", "hse06_gap_eV": 3.34, "r2scan_rvv10_gap_without_spin_orbit_coupling_eV": 2.27, "spin_orbit_coupling_included": true, "bare_ionisation_energy_eV": 7.16, "bare_electron_affinity_eV": 3.83}, "film": {"formula": "Ga2Te5", "space_group": "I4/m", "lattice_lengths_A": [8.016, 8.016, 6.861], "face": "(101)", "cells_in_the_ending": 1, "outer_planes_before_relaxing": "Te, Ga at 0.4 Å, Te at 0.8 Å, Te at 1.7 Å", "on_the_relaxed_bare_face": "each element's outermost atom lies at a depth of 0.0 Å for Te and 1.5 Å for Ga", "note": "The lattice lengths are the unstrained crystal's, and the bare levels the strained film's.", "hse06_gap_eV": 1.5, "r2scan_rvv10_gap_without_spin_orbit_coupling_eV": 1.18, "spin_orbit_coupling_included": true, "bare_ionisation_energy_eV": 5.44, "bare_electron_affinity_eV": 3.95}, "fit": "1 cell of Ga₂Te₅(101) on 2 of SrTiO₃(110), with [11-1] along [1-11], in 43.1 Å² and 105 atoms; the film is strained by +4.6% and −2.6% in the plane and −0.6% along its normal", "values": {"valence_offset_eV": 2.56, "conduction_offset_eV": 0.72, "work_of_separation_J_per_m2": 0.78, "shortest_distance_across_A": 1.88, "interface_dipole_eV": 0.84, "alignment": "staggered (type II), with the lower conduction edge in SrTiO₃ and the higher valence edge in Ga₂Te₅"}, "standard_errors": {}, "definitions": {"valence_offset_eV": "The film's valence edge less the substrate's.", "conduction_offset_eV": "The film's conduction edge less the substrate's.", "work_of_separation_J_per_m2": "The energy to part the interface into two relaxed slabs, with the film still strained.", "shortest_distance_across_A": "The shortest distance between an atom of the substrate and one of the film.", "interface_dipole_eV": "How far joining raises the film's levels against the substrate's, from where a common vacuum level puts them."}, "search": ["the learned potential PET-MAD, with D3's dispersion, relaxed 32 placings, and has a work of separation of 0.82 J/m² for this one", "SrTiO₃ ends, before relaxing and in one cell of its face, in O, SrTiO at 1.4 Å, O₂ at 2.8 Å (the cut goes through a plane of O₂, and leaves it partly filled, with O)", "Ga₂Te₅ ends, before relaxing and in one cell of its face, in Te, Ga at 0.4 Å, Te at 0.8 Å, Te at 1.7 Å"], "other_endings": [], "bonding": "shortest distance across 1.88 Å (Ga–O, the film's atom first); contacts within 1.17 times their covalent radii and 0.7 Å of both atoms' shortest: Ga–O 2.3 per nm² at 1.88 Å, Te–Ti 2.3 per nm² at 3.16 Å, Te–Sr 4.6 per nm² at 3.31–3.45 Å", "structure": {"cell_A": [[3.902, 5.518, 0.0], [-3.902, 5.518, 0.0], [0.0, 0.0, 57.6]], "symbols": "O Sr Ti O O O Sr Ti O O O Sr Ti O O O Sr Ti O O O Sr Ti O O O Sr Ti O O O Sr Ti O O O Sr Ti O O O Sr Ti O O O Sr Ti O O O Sr Ti O O O Sr Ti O O O Sr Ti O O O Sr Ti O O Te Ga Te Te Te Ga Te Te Ga Te Te Te Ga Te Te Ga Te Te Te Ga Te Te Ga Te Te Te Ga Te Te Ga Te Te Te Ga Te", "substrate_atoms": 70, "positions_from_the_learned_potential_A": [[1.95, 4.44, 6.53], [0.0, 0.07, 7.61], [1.95, 3.03, 7.56], [0.0, 2.6, 7.44], [-1.95, 6.72, 8.85], [1.95, 3.96, 9.11], [0.0, 2.79, 10.38], [-1.95, 5.58, 10.34], [0.0, 11.02, 10.34], [1.95, 4.14, 11.73], [-1.95, 6.9, 11.73], [0.0, 0.0, 13.11], [1.95, 2.76, 13.11], [-0.0, 2.76, 13.11], [-1.95, 6.9, 14.49], [1.95, 4.14, 14.49], [-0.0, 2.76, 15.87], [-1.95, 5.52, 15.87], [0.0, 0.0, 15.87], [1.95, 4.14, 17.25], [-1.95, 6.9, 17.25], [0.0, 0.0, 18.63], [1.95, 2.76, 18.63], [-0.0, 2.76, 18.63], [-1.93, 6.93, 20.09], [1.95, 4.15, 19.99], [-0.01, 2.77, 21.34], [-1.98, 5.5, 21.39], [-3.89, 5.52, 21.36], [2.06, 3.97, 22.7], [-1.94, 6.64, 22.99], [-0.02, 10.97, 24.19], [1.94, 2.8, 24.03], [0.01, 2.65, 23.92], [1.74, 3.97, 25.5], [-1.95, 4.44, 6.53], [0.0, 5.59, 7.61], [-1.95, 3.03, 7.56], [0.0, 8.12, 7.44], [1.95, 6.72, 8.85], [-1.95, 3.96, 9.11], [0.0, 8.31, 10.38], [1.95, 5.58, 10.34], [0.0, 5.5, 10.34], [-1.95, 4.14, 11.73], [1.95, 6.9, 11.73], [-0.0, 5.52, 13.11], [1.95, 8.28, 13.11], [-0.0, 8.28, 13.11], [1.95, 6.9, 14.49], [-1.95, 4.14, 14.49], [-0.0, 8.28, 15.87], [1.95, 5.52, 15.87], [-0.0, 5.52, 15.87], [-1.95, 4.14, 17.25], [1.95, 6.9, 17.25], [-0.0, 5.52, 18.63], [1.95, 8.28, 18.63], [-0.0, 8.28, 18.63], [1.93, 6.94, 20.08], [-1.95, 4.19, 19.93], [-0.01, 8.27, 21.33], [1.94, 5.57, 21.4], [0.0, 5.45, 21.42], [-2.03, 3.89, 22.53], [1.94, 6.63, 22.93], [0.03, 5.51, 24.12], [-1.95, 2.92, 24.12], [-0.0, 8.1, 24.2], [-1.92, 4.34, 25.12], [1.92, 5.21, 51.07], [1.31, 3.24, 49.59], [-2.01, 6.26, 50.17], [0.74, 7.09, 49.35], [-0.72, 2.86, 48.01], [-3.3, 6.08, 47.85], [-0.8, 9.42, 47.48], [-1.89, 5.89, 45.6], [0.57, 9.19, 45.22], [1.86, 6.88, 44.92], [0.57, 2.5, 43.93], [-0.73, 9.15, 42.92], [0.55, 6.84, 42.63], [-0.89, 4.63, 42.24], [2.01, 6.74, 40.42], [0.57, 4.52, 40.04], [-2.05, 7.73, 39.74], [0.57, 8.87, 38.75], [-0.73, 4.48, 37.74], [0.55, 2.17, 37.45], [3.01, 5.48, 37.06], [-1.89, 7.6, 35.24], [-3.33, 5.38, 34.86], [-2.05, 3.07, 34.56], [0.57, 4.21, 33.57], [3.17, 5.34, 32.56], [0.55, 8.54, 32.27], [-0.89, 6.33, 31.88], [-1.88, 2.9, 30.1], [0.65, 6.18, 29.7], [1.89, 3.83, 29.4], [-3.33, 4.95, 28.43], [-0.69, 6.06, 27.45], [0.68, 3.74, 27.04], [-0.93, 1.67, 26.89]], "relaxed_positions_A": [[1.95, 4.44, 6.53], [0.0, 0.07, 7.61], [1.95, 3.03, 7.56], [0.0, 2.6, 7.44], [-1.95, 6.72, 8.85], [1.95, 3.96, 9.11], [0.0, 2.79, 10.38], [-1.95, 5.58, 10.34], [0.0, 11.02, 10.34], [1.95, 4.14, 11.73], [-1.95, 6.9, 11.73], [0.0, 0.0, 13.11], [1.95, 2.76, 13.11], [0.0, 2.76, 13.11], [-1.95, 6.9, 14.49], [1.95, 4.14, 14.49], [0.0, 2.76, 15.87], [-1.95, 5.52, 15.87], [0.0, 0.0, 15.87], [1.95, 4.14, 17.25], [-1.95, 6.9, 17.25], [0.0, 0.0, 18.63], [1.95, 2.76, 18.63], [0.0, 2.76, 18.63], [-1.93, 6.92, 20.07], [1.95, 4.14, 19.98], [-0.01, 2.76, 21.34], [-1.96, 5.49, 21.4], [-3.89, 5.52, 21.35], [2.05, 3.99, 22.7], [-1.94, 6.65, 22.98], [-0.03, 10.97, 24.18], [1.94, 2.81, 24.04], [0.02, 2.66, 23.9], [1.71, 3.97, 25.51], [-1.95, 4.44, 6.53], [0.0, 5.59, 7.61], [-1.95, 3.03, 7.56], [0.0, 8.12, 7.44], [1.95, 6.72, 8.85], [-1.95, 3.96, 9.11], [0.0, 8.31, 10.38], [1.95, 5.58, 10.34], [0.0, 5.5, 10.34], [-1.95, 4.14, 11.73], [1.95, 6.9, 11.73], [0.0, 5.52, 13.11], [1.95, 8.28, 13.11], [0.0, 8.28, 13.11], [1.95, 6.9, 14.49], [-1.95, 4.14, 14.49], [0.0, 8.28, 15.87], [1.95, 5.52, 15.87], [0.0, 5.52, 15.87], [-1.95, 4.14, 17.25], [1.95, 6.9, 17.25], [0.0, 5.52, 18.63], [1.95, 8.28, 18.63], [0.0, 8.28, 18.63], [1.93, 6.93, 20.06], [-1.95, 4.18, 19.92], [-0.0, 8.26, 21.34], [1.96, 5.57, 21.39], [0.0, 5.45, 21.4], [-2.02, 3.9, 22.52], [1.94, 6.66, 22.89], [0.05, 5.53, 24.12], [-1.93, 2.93, 24.14], [-0.0, 8.13, 24.19], [-1.91, 4.38, 25.08], [1.89, 5.2, 51.08], [1.28, 3.22, 49.6], [-2.04, 6.24, 50.18], [0.71, 7.07, 49.36], [-0.75, 2.84, 48.02], [-3.33, 6.06, 47.86], [-0.83, 9.41, 47.48], [-1.92, 5.88, 45.61], [0.54, 9.17, 45.23], [1.82, 6.87, 44.93], [0.54, 2.49, 43.94], [-0.76, 9.13, 42.93], [0.52, 6.82, 42.64], [-0.92, 4.61, 42.25], [1.98, 6.73, 40.43], [0.54, 4.51, 40.05], [-2.08, 7.72, 39.75], [0.54, 8.86, 38.76], [-0.76, 4.47, 37.75], [0.52, 2.16, 37.46], [2.98, 5.46, 37.07], [-1.92, 7.58, 35.25], [-3.36, 5.36, 34.87], [-2.08, 3.05, 34.57], [0.54, 4.19, 33.58], [3.14, 5.32, 32.57], [0.52, 8.53, 32.28], [-0.92, 6.31, 31.89], [-1.91, 2.89, 30.1], [0.6, 6.17, 29.7], [1.86, 3.83, 29.39], [-3.35, 4.9, 28.43], [-0.74, 6.04, 27.44], [0.64, 3.72, 27.04], [-0.96, 1.65, 26.86]], "largest_force_eV_per_A": 0.018}, "notes_on_the_results": {"warnings": ["SrTiO₃'s bare levels, and so the dipole, are those of its partly filled plane, and may be far from a real surface's. So may the line-up, where the crystals hardly bond."]}, "run_times": ["structure search with the learned potential PET-MAD and D3 (105 atoms): 199 s on 16 vCPUs (Intel Xeon).", "r²SCAN+rVV10 potentials and edges of a bulk crystal in our DFT code, 2 runs (5 to 7 atoms): 4 to 7 s each on 16 vCPUs (AMD EPYC, Intel Xeon).", "HSE06 band edges of a bulk crystal in our DFT code, 2 runs (5 to 7 atoms): 5 to 8 s each on 16 vCPUs (AMD EPYC, Intel Xeon).", "r²SCAN+rVV10 relaxation of a slab in our DFT code, 3 runs (35 to 105 atoms): 53 to 640 s each on 16 vCPUs (Intel Xeon).", "r²SCAN+rVV10 single point of a slab in our DFT code, 3 runs (35 to 105 atoms): 43 to 255 s each on 16 vCPUs (Intel Xeon)."]}